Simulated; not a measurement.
{"title": "Electromigration barriers: the Nb antisite with a vacancy in Al3Nb", "crystal": {"formula": "Al3Nb", "structure": "D022", "space group": "I4/mmm (139)", "r²SCAN conventional cell's edges in Å, and its angles": [3.834, 3.834, 8.579, 90.0, 90.0, 90.0]}, "method": "Plane-wave PAW DFT in our DFT code, in a periodic cell of 108 sites, at the perfect crystal's lattice at 0 K, with no spin–orbit coupling or zero-point energy. The learned potential PET-MAD proposed the starting structures, and gives none of the values. Structures and vibrations are r²SCAN's, without spin, with 0.25 eV of Gaussian smearing and k-points about 0.24 Å⁻¹ apart. Energies are single points on an interpolated mesh that is three times as fine, extrapolated from 0.15 eV of smearing to none, each with a search for lower electronic and magnetic states at 0.39 Å⁻¹. PBEsol and RPBE take those structures, scaled to their own volumes of the crystal. The smooth cutoff's middle is 360 eV in r²SCAN and 360 eV in the others. Each energy is corrected to zero pressure, by r²SCAN's stress and bulk modulus.", "lab_check": "This method missed its lab check. The main method differed from the measured values of 12 energies of vacancies' formation and migration by 12% on average; 5 elements' activation energies of self-diffusion by 3% on average; 5 elements' diffusion coefficients at high temperatures by a factor of 6.9 on average (all too low); 7 tracers' activation energies in compounds by 27% on average (5 too high); and 4 tracers' diffusion coefficients in compounds by a factor of 110 on average (all too low). Those are in Al, Co, Cu, Mo, MoSi2, Ni2Si, Ni3Al, NiAl, TiAl and W, and we found no firm value for Ru, Rh or Ir. Only the compounds' tracers were outside our limits. Compounds were taken as exactly stoichiometric, though a slight excess of one element can move their energies by more than these misses.", "our_tests": "In r²SCAN, in five or six crystals of high symmetry, cells of over twice the size moved 24 single defects' formation energies by 2% on average (0.13 eV at most), and 10 vacancies' barriers by 2% (0.08 eV). One of those cells' 9 searches for an interstitial missed its lowest form, by 0.2 eV. Denser k-points moved such energies by under 1% on average, and prefactors by up to threefold. A second search, on another potential, repeated 20 of 20 defects' barriers, and VASP's single points differed on 13 by under 1% on average (0.04 eV at most). A search can still miss a lower form or route. ", "about": "As this defect travels it carries 2 Al atoms the other way and 1 Nb atom with it. A migration barrier is the highest saddle of the lowest route found on which the defect advances without end, over the lowest form that has the same atoms, which needn't lie on that route. How much it carries depends on its number too, so the activation energy adds its formation energy, with atoms taken from or given to the bulk. That is an effective energy at 300 °C, with the chemical potentials that the bulk's single defects set at the exact composition. Rates are from classical harmonic transition-state theory, with the forms in equilibrium with each other, and are poor for barriers under about 0.15 eV. All methods use r²SCAN's vibrations of all the free atoms, in which any mode under 1.0 THz counts as that, but for a saddle's unstable one. Diffusion is that of a walk on the listed hops. A hop with no prefactor of its own takes that of r²SCAN's limiting one, and a form with no vibrations of its own takes the entropy of r²SCAN's lowest. The walk's count of parallel paths can be threefold off. The temperatures stand for a working chip, an accelerated test and the hottest step in making its wiring, at zero pressure. The current's force isn't calculated here. Lengths are in Å, volumes in Å³, charges in e and moments in μB. Bader charges are rough, and are left out where the program found their basins unstable.", "search": {"about": "The potential tried hops of near atoms of either element into an empty site, and of two in a chain where one alone fell back. The defect had to stay within about 5 Å across, with at most three further misplaced atoms or empty sites. It sought no saddle over 7 eV. r²SCAN screened the likely hops by single points, and refined the lowest routes by climbing-image elastic bands.", "on the potential": {"forms": 37, "elastic bands": 82}, "in r²SCAN": {"single points": 32, "relaxations": 6, "elastic bands": 6}}, "effective formation energy of its lowest form, eV": {"r²SCAN": 3.55, "PBEsol": 3.37, "RPBE": 3.03, "spread": "0.52 eV, or 16% of their mean size"}, "binding energy of form 1 against its parts far apart (Al vacancy and Nb on Al's site), in eV, positive if bound": {"r²SCAN": 0.39, "PBEsol": 0.36, "RPBE": 0.34}, "supercell": [[0.0, -11.5036, 0.0], [-11.5036, 0.0, 0.0], [5.7518, -5.7518, -12.8679]], "perfect crystal, in r²SCAN": {"Al": {"mean Bader charge": 0.19, "mean Bader volume": 14.07}, "Nb": {"mean Bader charge": -0.58, "mean Bader volume": 20.8}}, "forms, with energies over each method's lowest": [{"form": 1, "energy, eV": {"r²SCAN": 0.0, "PBEsol": 0.0, "RPBE": 0.0}, "in r²SCAN": {"parts": [{"part": "Al vacancy", "site's multiplicity and symmetry": "2, 4/mmm", "neighbours": {"Nb": "4 at 2.76", "Al": "2 at 2.77, 2 at 2.80, 4 at 2.84"}, "neighbours in the perfect cell": {"Nb": "4 at 2.71", "Al": "8 at 2.88"}, "neighbours' mean Bader charges": {"Nb": -0.4, "Al": 0.09}}, {"part": "Nb on Al's site", "site's multiplicity and symmetry": "2, 4/mmm", "neighbours": {"Nb": "2 at 2.75, 2 at 2.80", "Al": "2 at 2.84, 4 at 2.88, 2 at 2.90"}, "Bader charge": 0.19, "Bader volume": 17.4}], "the parts' distances from each other, from an antisite's lattice site": [3.83], "structure": {"elements, in order": "Al79Nb28", "positions": [[-1.8466, -11.5035, -6.3503], [-3.8288, -9.5559, -6.4048], [1.8773, -11.5033, -6.3629], [0.0154, -9.5829, -6.3836], [-7.7216, -11.5036, -4.2902], [-5.7792, -11.5036, -6.4038], [-7.687, -9.5832, -6.4273], [-5.7541, -9.5846, -0.0128], [-3.8291, -9.5568, -2.1737], [-5.7643, -7.6585, -2.1422], [-3.8367, -7.6464, -4.2885], [-1.9039, -7.6526, -6.4316], [-3.8365, -5.752, -6.4333], [-1.9102, -9.5843, -0.0406], [0.0154, -9.5837, -2.1952], [-1.904, -7.6527, -2.147], [0.0195, -7.6777, -4.2889], [1.9169, -7.6624, -6.4369], [0.0106, -5.7521, -6.4417], [-9.5905, -9.5895, -0.035], [-7.6866, -9.5836, -2.1514], [-9.5868, -7.6624, -2.1415], [-7.6894, -7.6538, -4.2889], [-5.7644, -7.6586, -6.4361], [-7.6757, -5.7519, -6.4442], [-1.9101, -13.4229, -8.5399], [0.0003, -13.4228, -10.7161], [-1.9191, -11.5036, -10.7024], [-5.7525, -5.7518, 0.0082], [-3.8365, -5.7514, -2.1451], [-5.7642, -3.8452, -2.1424], [-3.8366, -3.8571, -4.2907], [-1.9037, -3.851, -6.4319], [-3.8287, -13.4509, -6.405], [1.9131, -13.4177, -8.5438], [3.8338, -13.4213, -10.7212], [1.9177, -11.5037, -10.7134], [-1.9163, -5.7518, -0.0015], [0.0104, -5.7516, -2.1369], [-1.9038, -3.8507, -2.147], [0.0195, -3.8258, -4.2903], [1.917, -3.8414, -6.4369], [0.0155, -13.424, -6.3837], [-5.7541, -13.4227, -8.5645], [-3.8321, -13.4205, -10.7103], [-5.7495, -11.5038, -10.7075], [-9.5849, -5.7518, 0.0117], [-7.6757, -5.7518, -2.1342], [-9.587, -3.8411, -2.1415], [-7.6896, -3.8497, -4.2889], [-5.7647, -3.8452, -6.4363], [-7.6871, -13.4238, -6.4272], [-1.91, -9.5841, -8.5395], [0.0001, -9.5841, -10.7163], [-1.9179, -7.6693, -10.7253], [-5.7541, -1.919, -0.0141], [-3.8287, -1.9471, -2.1739], [-5.7786, -11.5038, -2.175], [1.9131, -9.5894, -8.5448], [3.8338, -9.586, -10.7212], [1.9198, -7.6684, -10.7364], [-1.9102, -1.9193, -0.0391], [0.0155, -1.9202, -2.1951], [-1.8479, -11.5037, -2.2279], [-5.7542, -9.5844, -8.5655], [-3.8319, -9.5868, -10.7101], [-5.7517, -7.6709, -10.7304], [-9.5905, -1.9141, -0.0336], [-7.687, -1.9201, -2.1513], [-9.6258, -11.5036, -2.2154], [-1.9162, -5.7518, -8.577], [0.0023, -5.7518, -10.7389], [-1.9182, -15.3378, -10.7254], [1.9187, -5.7517, -8.5904], [3.8328, -5.7516, -10.7441], [1.9201, -15.3385, -10.7363], [-5.7525, -5.7518, -8.5862], [-3.8342, -5.7516, -10.733], [-5.7517, -15.336, -10.7305], [-3.8332, -11.5035, -8.5379], [-0.0067, -11.5035, -8.5503], [3.8387, -11.5035, -8.5707], [-5.7936, -9.5399, -4.2894], [-3.8356, -7.6704, -8.5759], [-1.9036, -9.5076, -4.2894], [0.0039, -7.6627, -8.5928], [1.9413, -9.5478, -4.2892], [3.8332, -7.6652, -8.594], [-7.6704, -7.6653, 0.0155], [-5.7572, -5.7518, -4.2892], [-3.8356, -3.8331, -8.5758], [-3.8357, -7.6705, -0.0026], [-1.907, -5.7517, -4.2892], [0.0038, -3.8407, -8.5928], [0.0037, -7.6628, 0.0142], [1.9123, -5.7518, -4.2892], [3.8333, -3.8383, -8.594], [-7.6704, -3.8383, 0.0154], [-5.7936, -1.964, -4.2895], [-3.8356, -3.8331, -0.0025], [-1.9036, -1.9956, -4.2895], [0.0037, -3.8407, 0.0143], [1.9413, -1.9556, -4.2893], [-7.6649, 0.0, -0.0077], [-3.8332, 0.0, -0.0402], [-0.0068, 0.0, -0.0282], [-3.7941, -11.5038, -4.2898]]}}}, {"form": 2, "energy, eV": {"r²SCAN": 0.59, "PBEsol": 0.6, "RPBE": 0.56}, "in r²SCAN": {"parts": [{"part": "Al vacancy", "site's multiplicity and symmetry": "2, 4/mmm"}, {"part": "Nb on Al's site", "site's multiplicity and symmetry": "4, -4m2"}], "the parts' distances from each other, from an antisite's lattice site": [2.88]}}, {"form": 3, "energy, eV": {"r²SCAN": 0.63, "PBEsol": 0.55, "RPBE": 0.58}, "in r²SCAN": {"parts": [{"part": "Al vacancy", "site's multiplicity and symmetry": "4, -4m2"}, {"part": "Nb on Al's site", "site's multiplicity and symmetry": "2, 4/mmm"}], "the parts' distances from each other, from an antisite's lattice site": [2.88]}}, {"form": 4, "energy, eV": {"r²SCAN": 0.79, "PBEsol": 0.76, "RPBE": 0.77}, "in r²SCAN": {"parts": [{"part": "Al vacancy", "site's multiplicity and symmetry": "4, -4m2"}, {"part": "Nb on Al's site", "site's multiplicity and symmetry": "4, -4m2"}], "the parts' distances from each other, from an antisite's lattice site": [2.71]}}, {"form": 5, "energy, eV": {"r²SCAN": 0.94, "PBEsol": 0.85, "RPBE": 0.84}, "in r²SCAN": {"parts": [{"part": "Al vacancy", "site's multiplicity and symmetry": "4, -4m2"}, {"part": "Nb on Al's site", "site's multiplicity and symmetry": "4, -4m2"}], "the parts' distances from each other, from an antisite's lattice site": [3.83]}}], "hops, with energies likewise": [{"hop": 1, "from form": 4, "to form": 4, "moves": ["Nb goes 1.61 Å along about ⟨1-10⟩"], "saddle, eV": {"r²SCAN": 0.93, "PBEsol": 0.93, "RPBE": 0.92}}, {"hop": 2, "from form": 3, "to form": 1, "moves": ["Al goes 2.62 Å along about ⟨201⟩, from Al's site to Al's site"], "saddle, eV": {"r²SCAN": 1.23, "PBEsol": 1.12, "RPBE": 1.09}}, {"hop": 3, "from form": 3, "to form": 3, "moves": ["Al goes 2.54 Å along about ⟨1-10⟩, from Al's site to Al's site"], "saddle, eV": {"r²SCAN": 1.31, "PBEsol": 1.12, "RPBE": 1.13}}, {"hop": 4, "from form": 5, "to form": 4, "moves": ["Al goes 2.35 Å along about ⟨1-10⟩, from Al's site to Al's site"], "saddle, eV": {"r²SCAN": 1.48, "PBEsol": 1.34, "RPBE": 1.31}, "r²SCAN Vineyard prefactor from form 1, THz": 16.0}, {"hop": 5, "from form": 2, "to form": 3, "moves": ["Nb goes 2.6 Å along about ⟨20-1⟩, from Al's site to Al's site"], "saddle, eV": {"r²SCAN": 1.72, "PBEsol": 1.59, "RPBE": 1.55}, "r²SCAN Vineyard prefactor from form 1, THz": 19.0}, {"hop": 6, "from form": 2, "to form": 5, "moves": ["Al goes 2.62 Å along about ⟨201⟩, from Al's site to Al's site"], "saddle, eV": {"r²SCAN": 1.68, "PBEsol": 1.56, "RPBE": 1.49}, "r²SCAN Vineyard prefactor from form 1, THz": 7.2}], "directions": {"in the basal plane": {"the hops in one period of r²SCAN's route, each in some orientation and sense": [4, 1, 4, 4, 1, 4], "limiting hop": {"r²SCAN": 4, "PBEsol": 4, "RPBE": 4}, "migration barrier, eV": {"r²SCAN": 1.48, "PBEsol": 1.34, "RPBE": 1.31, "spread": "0.17 eV, or 12% of their mean size"}, "form 1 isn't on this route, whose barrier from its own lowest form is, in eV": {"r²SCAN": 0.7, "PBEsol": 0.57, "RPBE": 0.54}, "activation energy, with its formation, eV": {"r²SCAN": 5.04, "PBEsol": 4.7, "RPBE": 4.34, "spread": "0.69 eV, or 15% of their mean size"}, "r²SCAN migration volume": 1.3, "rates": {"r²SCAN unstable mode, i THz": 3.8, "r²SCAN Vineyard prefactor from form 1, in the fixed cell, THz": 16.0, "prefactor with thermal expansion, as used, THz": 24.0, "log10 of the passages over one such saddle each way, per second, over the number of defects in the lowest form": {"100 °C": {"r²SCAN": -6.7, "PBEsol": -4.7, "RPBE": -4.4, "spread": 2.3}, "300 °C": {"r²SCAN": 0.3, "PBEsol": 1.6, "RPBE": 1.8, "spread": 1.5}, "400 °C": {"r²SCAN": 2.3, "PBEsol": 3.4, "RPBE": 3.5, "spread": 1.2}}}, "log10 of the defect's own diffusion coefficient at 300 °C, in cm²/s": {"r²SCAN": -15.4, "PBEsol": -14.1, "RPBE": -13.9}, "limiting saddle, in r²SCAN": {"moving atoms": [{"element": "Al", "off the straight line": 0.08, "neighbours": {"Nb": "1 at 2.62, 1 at 2.66, 1 at 2.88", "Al": "1 at 2.63, 1 at 2.67, 1 at 2.83, 1 at 2.88, 1 at 3.06"}, "Bader charge": 0.35, "Bader volume": 15.6}], "structure": {"elements, in order": "Al79Nb28", "positions": [[-3.8491, -11.4945, -4.3417], [-3.8791, -9.558, -6.4243], [0.0376, -11.4841, -4.1746], [0.9624, -10.4141, -6.4405], [-7.7217, -11.5063, -4.3195], [-5.7996, -11.501, -6.4134], [-7.7658, -9.6531, -6.4348], [-5.7522, -9.59, 0.0037], [-3.8579, -9.6037, -2.1324], [-5.7503, -7.6621, -2.1454], [-3.8511, -7.6635, -4.3154], [-1.8198, -7.8166, -6.4616], [-3.8096, -5.7843, -6.4411], [-1.9162, -9.5854, 0.0111], [0.0182, -9.5839, -2.1104], [-1.9239, -7.674, -2.1433], [0.0047, -7.6968, -4.3204], [1.8616, -7.7333, -6.4401], [0.0037, -5.7879, -6.4421], [-9.5831, -9.5886, 0.0103], [-7.6633, -9.5806, -2.1249], [-9.5845, -7.6579, -2.1243], [-7.6649, -7.6565, -4.304], [-5.7884, -7.6824, -6.4333], [-7.6919, -5.7668, -6.4349], [-1.9042, -13.4237, -8.4996], [-0.0126, -13.4468, -10.7397], [-1.917, -11.5142, -10.762], [-5.7487, -5.7516, -0.0058], [-3.8328, -5.7486, -2.1591], [-5.7463, -3.8358, -2.1557], [-3.8292, -3.8307, -4.3347], [-1.8832, -3.8307, -6.4519], [-3.8162, -13.3926, -6.4279], [1.9329, -13.405, -8.5404], [3.8428, -13.4188, -10.7123], [1.9208, -11.5222, -10.7441], [-1.915, -5.7541, -0.0096], [-0.0009, -5.7573, -2.1508], [-1.9152, -3.8369, -2.155], [0.0031, -3.8452, -4.3089], [1.9148, -3.8304, -6.4284], [0.1254, -13.3538, -6.4232], [-5.7558, -13.4187, -8.5355], [-3.8212, -13.4323, -10.7139], [-5.7552, -11.5061, -10.7139], [-9.5869, -5.7516, -0.0006], [-7.6667, -5.7493, -2.1464], [-9.588, -3.8403, -2.1444], [-7.6712, -3.8391, -4.2987], [-5.7715, -3.8122, -6.4306], [-7.7714, -13.344, -6.4199], [-1.8952, -9.5773, -8.6517], [-0.0113, -9.5749, -10.7602], [-1.9111, -7.6564, -10.7323], [-5.7535, -1.9149, -0.0166], [-3.845, -1.902, -2.1505], [-5.7664, -11.5064, -2.1474], [1.9349, -9.5847, -8.7426], [3.8529, -9.5859, -10.7411], [1.9215, -7.6541, -10.7417], [-1.9137, -1.9148, -0.003], [0.0175, -1.9164, -2.1243], [-1.9237, -11.4978, -2.1043], [-5.7605, -9.5801, -8.5621], [-3.8304, -9.5747, -10.7303], [-5.7528, -7.6652, -10.7153], [-9.5824, -1.9167, 0.0065], [-7.6748, -1.925, -2.1444], [-9.5671, -11.5049, -2.1155], [-1.9079, -5.7639, -8.5684], [0.0072, -5.7549, -10.7208], [-1.9154, -15.3445, -10.7126], [1.9227, -5.7536, -8.5767], [3.8394, -5.749, -10.716], [1.9257, -15.3345, -10.7168], [-5.7507, -5.7506, -8.5583], [-3.835, -5.7514, -10.7118], [-5.7518, -15.3342, -10.7077], [-3.8123, -11.4895, -8.5362], [-0.013, -11.5277, -8.6531], [3.8449, -11.4953, -8.6052], [-5.7767, -9.5821, -4.2742], [-3.8416, -7.6671, -8.5913], [-1.9513, -9.5982, -4.2476], [0.0225, -7.6635, -8.618], [1.9532, -9.5402, -4.1793], [3.8346, -7.6706, -8.5845], [-7.668, -7.6684, 0.0049], [-5.7496, -5.7483, -4.2937], [-3.83, -3.8346, -8.5746], [-3.8328, -7.6697, -0.0045], [-1.9126, -5.7654, -4.297], [0.016, -3.8412, -8.5861], [0.0, -7.6657, 0.0151], [1.9104, -5.7612, -4.2862], [3.8346, -3.8323, -8.5756], [-7.6688, -3.836, -0.0071], [-5.7598, -1.9152, -4.2803], [-3.8274, -3.8321, -0.0212], [-1.8988, -1.8772, -4.3286], [-0.0014, -3.8367, 0.0015], [1.9183, -1.96, -4.2227], [-7.666, -0.001, 0.0132], [-3.8338, -0.0013, 0.0026], [0.001, -0.0018, 0.0242], [-1.7615, -11.337, -6.431]]}}}, "along c": {"the hops in one period of r²SCAN's route, each in some orientation and sense": [5, 2, 2, 3, 5, 6, 4, 4, 6], "limiting hop": {"r²SCAN": 5, "PBEsol": 5, "RPBE": 5}, "migration barrier, eV": {"r²SCAN": 1.72, "PBEsol": 1.59, "RPBE": 1.55, "spread": "0.17 eV, or 11% of their mean size"}, "activation energy, with its formation, eV": {"r²SCAN": 5.27, "PBEsol": 4.96, "RPBE": 4.57, "spread": "0.70 eV, or 14% of their mean size"}, "r²SCAN migration volume": 1.0, "rates": {"r²SCAN unstable mode, i THz": 3.4, "r²SCAN Vineyard prefactor from form 1, in the fixed cell, THz": 19.0, "prefactor with thermal expansion, as used, THz": 26.0, "log10 of the passages over one such saddle each way, per second, over the number of defects in the lowest form": {"100 °C": {"r²SCAN": -9.8, "PBEsol": -8.1, "RPBE": -7.5, "spread": 2.3}, "300 °C": {"r²SCAN": -1.7, "PBEsol": -0.6, "RPBE": -0.2, "spread": 1.5}, "400 °C": {"r²SCAN": 0.6, "PBEsol": 1.5, "RPBE": 1.8, "spread": 1.2}}}, "log10 of the defect's own diffusion coefficient at 300 °C, in cm²/s": {"r²SCAN": -16.9, "PBEsol": -15.8, "RPBE": -15.4}, "limiting saddle, in r²SCAN": {"moving atoms": [{"element": "Nb", "off the straight line": 0.01, "neighbours": {"Nb": "2 at 2.60", "Al": "2 at 2.60, 1 at 2.89, 1 at 3.07, 1 at 3.11"}}], "structure": {"elements, in order": "Al79Nb28", "positions": [[-3.8468, -9.4338, -6.4809], [-0.1472, -11.5036, -4.3649], [1.8803, -11.5036, -6.4236], [-0.0882, -9.6477, -6.4194], [-7.6518, -11.5036, -4.295], [-5.7022, -11.5036, -6.402], [-7.6615, -9.6027, -6.4249], [-5.744, -9.5904, -0.0198], [-3.8213, -9.5908, -2.1925], [-5.752, -7.6757, -2.1435], [-3.8603, -7.6231, -4.2801], [-1.8832, -7.6179, -6.4345], [-3.8448, -5.7518, -6.4399], [-1.9208, -9.5846, -0.0316], [0.0007, -9.5823, -2.1445], [-1.9201, -7.6261, -2.1129], [0.0421, -7.6231, -4.2773], [1.8984, -7.708, -6.4328], [0.037, -5.7518, -6.4422], [-9.5833, -9.5895, -0.0066], [-7.6582, -9.6069, -2.1538], [-9.5694, -7.6755, -2.1356], [-7.6669, -7.6915, -4.2938], [-5.7879, -7.6453, -6.4365], [-7.7059, -5.7518, -6.4382], [-1.9193, -13.3877, -8.5027], [-0.0038, -13.4151, -10.711], [-1.9196, -11.5035, -10.6878], [-5.7585, -5.7518, 0.0179], [-3.8535, -5.7518, -2.1254], [-5.752, -3.8279, -2.1435], [-3.8603, -3.8804, -4.2801], [-1.8832, -3.8856, -6.4345], [-3.8468, -13.5734, -6.481], [1.9169, -13.4184, -8.5621], [3.831, -13.4204, -10.7171], [1.9119, -11.5036, -10.7111], [-1.9179, -5.7518, 0.0222], [0.0263, -5.7518, -2.1257], [-1.92, -3.8774, -2.1129], [0.0422, -3.8804, -4.2774], [1.8984, -3.7956, -6.4328], [-0.0882, -13.3594, -6.4195], [-5.7579, -13.4294, -8.5853], [-3.8286, -13.4198, -10.7089], [-5.7441, -11.5036, -10.7036], [-9.575, -5.7518, 0.02], [-7.6644, -5.7518, -2.1369], [-9.5694, -3.8281, -2.1356], [-7.6669, -3.8121, -4.2938], [-5.7879, -3.8582, -6.4365], [-7.6615, -13.4044, -6.4249], [-1.9193, -9.6194, -8.5027], [-0.0038, -9.592, -10.711], [-1.9113, -7.6751, -10.7213], [-5.744, -1.9132, -0.0198], [-3.8213, -1.9127, -2.1925], [-5.6938, -11.5036, -2.2029], [1.9169, -9.5887, -8.5621], [3.831, -9.5867, -10.7171], [1.9152, -7.6722, -10.7277], [-1.9208, -1.919, -0.0316], [0.0007, -1.9213, -2.1445], [-1.9385, -11.5036, -2.2118], [-5.7579, -9.5777, -8.5853], [-3.8286, -9.5873, -10.7089], [-5.7571, -7.6677, -10.7321], [-9.5833, -1.9141, -0.0066], [-7.6582, -1.8967, -2.1539], [-9.5988, -11.5036, -2.1601], [-1.9066, -5.7518, -8.5852], [0.0003, -5.7518, -10.7325], [-1.9113, -15.332, -10.7213], [1.9127, -5.7518, -8.5858], [3.8284, -5.7518, -10.7372], [1.9152, -15.3349, -10.7277], [-5.7636, -5.7518, -8.5872], [-3.8291, -5.7518, -10.733], [-5.7571, -15.3394, -10.7321], [-3.8542, -11.5036, -8.5252], [0.0259, -11.5036, -8.6], [3.84, -11.5036, -8.565], [-5.7236, -9.5804, -4.3046], [-3.8357, -7.6537, -8.5922], [-1.8849, -9.3862, -4.239], [0.0013, -7.6698, -8.5837], [1.8977, -9.5997, -4.2825], [3.8261, -7.6666, -8.5832], [-7.666, -7.6742, 0.0042], [-5.7743, -5.7518, -4.2869], [-3.8357, -3.8499, -8.5922], [-3.8384, -7.6637, 0.0119], [-1.9126, -5.7518, -4.282], [0.0013, -3.8338, -8.5837], [0.0062, -7.6655, 0.0142], [1.95, -5.7518, -4.2823], [3.8261, -3.837, -8.5832], [-7.666, -3.8294, 0.0042], [-5.7236, -1.9231, -4.3046], [-3.8383, -3.8398, 0.0119], [-1.8849, -2.1174, -4.239], [0.0062, -3.838, 0.0143], [1.8977, -1.9039, -4.2825], [-7.6619, 0.0, -0.0051], [-3.8275, 0.0, -0.0215], [-0.0014, 0.0, -0.0042], [-3.1302, -11.5036, -5.0812]]}}}}, "for reference, copper's vacancy, calculated alike": {"migration barrier, eV": {"r²SCAN": 0.81, "PBEsol": 0.82, "RPBE": 0.69}, "activation energy, with its formation, eV": {"r²SCAN": 1.96, "PBEsol": 2.07, "RPBE": 1.68}}, "doubts": ["Some of these results are doubtful; see the notes after them."], "notes_on_the_results": {"doubts": ["The search found other magnetic states, lower by up to 0.09 eV in r²SCAN and 0.03 eV in RPBE. Their energies are used, but their structures weren't relaxed again. r²SCAN tends to overstate metals' magnetism."]}, "run_times": ["r²SCAN relaxation of the crystal, and its stresses in each functional, in our DFT code (4 atoms): 45 s on 16 vCPUs (AMD EPYC).", "r²SCAN relaxation in our DFT code, 7 runs (107 to 108 atoms): 7 to 52 s each on 16 vCPUs (AMD EPYC).", "r²SCAN single point, with a search for lower electronic states, in our DFT code (108 atoms): 205 s on 16 vCPUs (AMD EPYC).", "PBEsol single point, with a search for lower electronic states, in our DFT code, 12 runs (107 to 108 atoms): 12 to 23 s each on one H200.", "RPBE single point, with a search for lower electronic states, in our DFT code, 12 runs (107 to 108 atoms): 12 to 25 s each on one H200.", "r²SCAN vibrations in our DFT code, 6 runs (107 to 108 atoms): 10 to 393 s each on one H200.", "search for forms and paths on a learned potential (107 atoms): 1,015 s on 16 vCPUs (AMD EPYC).", "r²SCAN single points on proposed structures in our DFT code, 6 runs (107 atoms): 53 to 146 s each on 16 vCPUs (AMD EPYC).", "r²SCAN climbing-image elastic band in our DFT code, 6 runs (107 atoms): 180 to 348 s each on 16 vCPUs (AMD EPYC).", "r²SCAN single point, with a search for lower electronic states, in our DFT code, 11 runs (107 atoms): 15 to 29 s each on one H200."]}